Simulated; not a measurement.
{"material": "Fm-3m Ni(111) on P-3c1 Mg₄Ta₂O₉(0001)", "family": "metals on semiconductors and insulators", "design": {"substrate": "Mg4Ta2O9", "film": "Ni", "fit": 1}, "method": "One abrupt interface between two stoichiometric slabs in vacuum, at 0 K, with the film strained to the substrate. Indices are on the axes of each space group's standard setting. Each crystal was relaxed beforehand in r²SCAN+rVV10 in VASP. The learned potential PET-MAD ranked its faces and endings, and with D3 chose the arrangement, and but for magnetic metals and some other magnets set the film's thinning and inner displacements and each slab's far face, which DFT holds as they are. r²SCAN+rVV10 in our DFT code (PAW, 480 eV, dipole correction) relaxed up to 6 Å on each side of the interface, and the same atoms of each slab alone, for up to three pairs of endings. The values are those of the pair with the highest work of separation less the cost of its two cuts, which is the potential's less what the bare slabs gain in DFT. Band edges are those of the unstrained bulk crystals in HSE06, plus any spin–orbit shift from r²SCAN in VASP, lined up by the atoms' potentials in each slab's middle, and followed to the interface along any field there.", "check_against_measurements": {"summary": "The barriers were compared with published measurements on 249 pairs, whatever face was measured and with a pair's two barriers related by its measured gap, and were 0.45 eV off for electrons and 0.53 for holes (root mean square), with the largest misses on wide gaps. Their differences between two substrates under one metal beat predicting none, though for electrons only narrowly without the gaps of over 5 eV, but those between two metals on one substrate didn't: they were 0.44 eV off against 0.38, though 70% of those measured at 0.2 eV or more had the right sign. The works were compared with those of 62 pairs, mostly from liquid drops on ceramics or glass and then raised by 28% (the median by which the solid metals' calculated surface energies exceed their liquids' measured surface tensions), and were 0.76 J/m² too high on average, most of all on nitrides, SiC and diamond, and their differences were worse than predicting none (1.04 against 0.54 J/m²). The dipole is unchecked. Where two metals' barriers were calculated to differ by 0.65 eV or more, the measured difference was typically a third of that, so a ranking of metals is the calculation's, and may not hold in real contacts. The 25 electron barriers that were calculated at 0.6 eV or less, with 1.5 eV or more for holes, were 0.5 eV too low on average. About a fifth of the library was added after this comparison: most of its magnets, ordered alloys and semimetals, every crystal of over 24 atoms, and those with Pr, Nd or a noble gas. Eleven electron barriers with those metals, seven of them Cr's, were then 0.77 eV off, or 0.43 without Cr on BN, which was 2.2 eV too low. Three more were stopped unfinished.", "properties": {"electron barrier": {"bar": "missed, with an error in a change of substrate of 0.63 eV, against a bar of 0.40 and 1.31 for predicting no change", "least_change_taken_as_resolved": "0.65 eV"}, "hole barrier": {"bar": "missed, with an error in a change of substrate of 0.80 eV, against a bar of 0.40 and 1.71 for predicting no change", "least_change_taken_as_resolved": "0.8 eV"}}, "failed": {"a barrier's change between two metals on one substrate": "an error of 0.44 eV, against a bar of 0.40 and 0.38 for predicting no change", "work of separation": "an error in a change of 1.04 J/m², against a bar of 0.45 and 0.54 for predicting no change"}}, "known_limit": "Against measurements of liquid metals on crystals with a gap, this method's works of separation did worse than predicting no change. They are those of ideal, clean faces, and can be many times the measured ones, above all on diamond, SiC and nitrides.", "warnings": ["Only those faces of Mg₄Ta₂O₉ that have small cells were tried, so it may have one of lower energy.", "Nothing tests how far the two crystals would react in time, or whether this interface could be grown. Other faces, endings or oxygen contents can give very different values."], "substrate": {"formula": "Mg4Ta2O9", "space_group": "P-3c1", "lattice_lengths_A": [5.135, 5.135, 13.96], "face": "(0001)", "cells_in_the_ending": 1, "outer_planes_before_relaxing": "Mg, O₃ at 1.0 Å, Ta at 1.8 Å, Mg at 2.4 Å", "on_the_relaxed_bare_face": "each element's outermost atom lies at a depth of 0.0 Å for Mg, 0.3 Å for O and 1.2 Å for Ta", "hse06_gap_eV": 5.89, "r2scan_rvv10_gap_without_spin_orbit_coupling_eV": 4.82, "spin_orbit_coupling_included": true, "bare_ionisation_energy_eV": 6.44, "bare_electron_affinity_eV": 0.55}, "film": {"formula": "Ni", "space_group": "Fm-3m", "lattice_lengths_A": [3.469, 3.469, 3.469], "face": "(111)", "cells_in_the_ending": 1, "outer_planes_before_relaxing": "Ni, Ni at 2.0 Å", "note": "The lattice lengths are the unstrained crystal's, and the bare levels the strained film's.", "bare_work_function_eV": 4.75}, "fit": "4 cells of Ni(111) on 1 of Mg₄Ta₂O₉(0001), with [1-10] along [11-20], in 22.8 Å² and 69 atoms; the film is strained by +4.7% and +4.7% in the plane and −5.1% along its normal", "values": {"electron_barrier_eV": 3.14, "hole_barrier_eV": 2.74, "work_of_separation_J_per_m2": 0.85, "shortest_distance_across_A": 2.74, "interface_dipole_eV": 1.05}, "standard_errors": {}, "definitions": {"electron_barrier_eV": "The substrate's conduction edge less the Fermi level.", "hole_barrier_eV": "The Fermi level less the substrate's valence edge.", "work_of_separation_J_per_m2": "The energy to part the interface into two relaxed slabs, with the film still strained.", "shortest_distance_across_A": "The shortest distance between an atom of the substrate and one of the film.", "interface_dipole_eV": "How far joining raises the film's levels against the substrate's, from where a common vacuum level puts them."}, "search": ["the learned potential PET-MAD, with D3's dispersion, relaxed 32 placings, and has a work of separation of 0.95 J/m² for this one", "Mg₄Ta₂O₉ ends, before relaxing and in one cell of its face, in Mg, O₃ at 1.0 Å, Ta at 1.8 Å, Mg at 2.4 Å", "in the search, ferromagnetic Ni kept its bulk's structure throughout"], "other_endings": [], "bonding": "shortest distance across 2.74 Å (Ni–Mg, the film's atom first); contacts within 1.17 times their covalent radii and 0.7 Å of both atoms' shortest: Ni–Mg 13.1 per nm² at 2.74–2.81 Å", "structure": {"cell_A": [[5.135, 0.0, 0.0], [-2.568, 4.447, 0.0], [0.0, 0.0, 44.8]], "symbols": "Mg O O O Ta Mg O O O Mg Ta O O O Mg Mg O O O Ta Mg O O O Mg Ta O O O Mg Mg O O O Ta Mg O O O Mg Ta O O O Mg Ni Ni Ni Ni Ni Ni Ni Ni Ni Ni Ni Ni Ni Ni Ni Ni Ni Ni Ni Ni Ni Ni Ni Ni", "substrate_atoms": 45, "positions_from_the_learned_potential_A": [[-0.0, 2.96, 6.7], [4.19, 1.39, 7.09], [1.68, 0.12, 7.09], [1.84, 2.93, 7.09], [2.57, 4.44, 7.92], [2.57, 1.48, 8.45], [3.32, 3.15, 9.41], [0.75, 1.3, 9.4], [1.07, 4.44, 9.4], [-0.0, 2.96, 10.27], [-2.57, 4.45, 10.9], [1.6, 3.02, 11.72], [-0.85, 4.32, 11.72], [-0.75, 1.55, 11.72], [2.57, 1.48, 12.67], [0.0, 2.96, 13.12], [0.97, 1.42, 14.08], [3.42, 0.13, 14.08], [3.32, 2.9, 14.08], [0.0, 0.0, 14.89], [2.57, 1.48, 15.55], [-0.74, 1.29, 16.39], [1.82, 3.16, 16.39], [1.49, 0.0, 16.39], [0.0, 2.96, 17.22], [0.0, 0.0, 17.89], [-1.6, 3.02, 18.7], [0.85, 4.32, 18.7], [0.75, 1.55, 18.7], [2.57, 1.48, 19.65], [0.0, 2.96, 20.1], [4.17, 1.42, 21.06], [1.72, 0.13, 21.06], [1.82, 2.9, 21.06], [0.0, 0.0, 21.89], [2.57, 1.48, 22.53], [-1.8, 3.16, 23.36], [0.74, 1.31, 23.36], [1.07, 4.43, 23.36], [0.0, 2.97, 24.36], [0.0, 0.0, 24.86], [1.64, 3.05, 25.68], [-0.89, 4.34, 25.68], [-0.75, 1.51, 25.68], [2.57, 1.49, 26.27], [0.0, 1.59, 38.1], [1.29, 2.33, 36.2], [0.0, 3.07, 34.3], [0.0, 1.59, 32.4], [1.29, 2.33, 30.5], [0.0, 3.07, 28.6], [2.57, 1.59, 38.1], [-1.28, 2.33, 36.2], [2.57, 3.07, 34.3], [2.57, 1.59, 32.4], [-1.28, 2.33, 30.5], [2.57, 3.07, 28.6], [-1.28, 3.81, 38.1], [2.57, 0.1, 36.2], [1.29, 0.85, 34.3], [-1.28, 3.81, 32.4], [2.57, 0.1, 30.5], [1.29, 0.85, 28.6], [1.29, 3.81, 38.1], [0.0, 0.1, 36.2], [3.86, 0.85, 34.3], [1.29, 3.81, 32.4], [0.0, 0.1, 30.5], [3.86, 0.85, 28.6]], "relaxed_positions_A": [[-0.0, 2.96, 6.7], [4.19, 1.39, 7.09], [1.68, 0.12, 7.09], [1.84, 2.93, 7.09], [2.57, 4.44, 7.92], [2.57, 1.48, 8.45], [3.32, 3.15, 9.41], [0.75, 1.3, 9.4], [1.07, 4.44, 9.4], [-0.0, 2.96, 10.27], [-2.57, 4.45, 10.9], [1.6, 3.02, 11.72], [-0.85, 4.32, 11.72], [-0.75, 1.55, 11.72], [2.57, 1.48, 12.67], [0.0, 2.96, 13.12], [0.97, 1.42, 14.08], [3.42, 0.13, 14.08], [3.32, 2.9, 14.08], [0.0, 0.0, 14.89], [2.57, 1.48, 15.55], [-0.74, 1.29, 16.39], [1.82, 3.16, 16.39], [1.49, 0.0, 16.39], [0.0, 2.96, 17.22], [0.0, 0.0, 17.89], [-1.6, 3.02, 18.7], [0.85, 4.32, 18.7], [0.75, 1.55, 18.7], [2.57, 1.48, 19.65], [0.0, 2.96, 20.1], [4.17, 1.42, 21.06], [1.72, 0.13, 21.06], [1.82, 2.9, 21.06], [-0.0, -0.0, 21.87], [2.57, 1.48, 22.52], [-1.82, 3.15, 23.38], [0.74, 1.3, 23.38], [1.07, 4.44, 23.38], [-0.0, 2.96, 24.35], [0.0, -0.0, 24.86], [1.63, 3.06, 25.72], [-0.89, 4.32, 25.69], [-0.73, 1.51, 25.71], [2.57, 1.48, 26.21], [0.01, 1.59, 38.15], [1.29, 2.33, 36.25], [0.01, 3.07, 34.35], [0.0, 1.59, 32.4], [1.27, 2.33, 30.42], [-0.01, 3.09, 28.45], [2.58, 1.59, 38.15], [-1.28, 2.33, 36.25], [2.58, 3.07, 34.35], [2.57, 1.59, 32.39], [-1.29, 2.35, 30.42], [2.53, 3.1, 28.5], [-1.28, 3.81, 38.15], [2.58, 0.1, 36.25], [1.29, 0.84, 34.35], [-1.27, 3.81, 32.39], [2.58, 0.11, 30.42], [1.28, 0.83, 28.55], [1.29, 3.81, 38.15], [0.01, 0.1, 36.25], [3.86, 0.84, 34.35], [1.29, 3.8, 32.38], [-0.01, 0.1, 30.48], [3.89, 0.87, 28.53]], "largest_force_eV_per_A": 0.043}, "run_times": ["structure search with the learned potential PET-MAD and D3 (69 atoms): 147 s on 16 vCPUs (AMD EPYC).", "r²SCAN+rVV10 potentials and edges of a bulk crystal in our DFT code (30 atoms): 8 s on 16 vCPUs (AMD EPYC).", "HSE06 band edges of a bulk crystal in our DFT code (30 atoms): 26 s on 60 vCPUs (AMD EPYC).", "r²SCAN+rVV10 relaxation of a slab in our DFT code, 3 runs (24 to 69 atoms): 91 to 1,329 s each on 16 vCPUs (Intel Xeon).", "r²SCAN+rVV10 single point of a slab in our DFT code, 3 runs (24 to 69 atoms): 41 to 614 s each on 16 vCPUs (AMD EPYC, Intel Xeon)."]}